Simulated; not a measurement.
{"formula": "La21Cr8Sn7C12", "space_group": "R3m", "property": "magnetic ground state among collinear orders", "method": {"name": "r²SCAN", "program": "dft", "known_error": "On metals of V to Ni other than oxides and halides in our tests, it told rightly whether a magnet has a net moment or is an antiferromagnet in 82 of 96, made strong magnets' net moments 14% too large on average, and gave moments to 13 of 22 that have no magnetic order. Its competing phases and elements may have used any of our builds. Put on one zero, their energies agreed within 0.13 meV per atom in nine of ten, but about one magnetic run in fifty ended in another state."}, "notes": ["The moments are spins alone, and a site's is that within a sphere whose radius is about 0.4 of its atom's shortest bond.", "A label such as La3 counts that element's sites, in the structure's order.", "The values with spin–orbit coupling rest on a further run, with no atom moved and the spins started along c. All the others leave it out.", "Moments that are too large can reverse the polarisation's sign, as they do in iron.", "In our tests r²SCAN made most magnetic metals' net moments too large, a few by over half. A weak moment can be several times too large, and even a large one may not be real."], "caution": "Some of these results are doubtful; see the notes after them.", "values": {"magnetic_order": "ferrimagnetic", "kind_of_order_is_decided_in_this_method": true, "net_moment_μB_per_formula_unit": 1.16, "magnetisation_T": 0.012, "site_moments_μB": {"La3": -0.04, "Cr1": -0.44, "Cr2": 1.71, "Cr4": 1.62, "Cr3": -1.66, "C4": 0.16, "C2": -0.13, "C3": -0.13, "C1": 0.09}, "spin_polarisation_at_fermi_level_percent": -40, "with_spin_orbit": {"sizes_of_spin_moments_μB": {"Cr": {"from": 0.44, "to": 1.71}, "C": 0.13}, "net_spin_moment_μB_per_formula_unit": 1.18}, "without_it_on_the_same_k_points": {"sizes_of_spin_moments_μB": {"Cr": {"from": 0.44, "to": 1.71}, "C": 0.13}, "net_spin_moment_μB_per_formula_unit": 1.19}, "list_of_orders": [{"order": "the ground state's order (spins opposed in none of the Cr–Cr pairs at 2.63 Å and all at 6.47 Å)", "energy_meV_per_magnetic_atom": -115}, {"order": "spins opposed in none of the Cr–Cr pairs at 2.63 Å and 2/3 at 6.47 Å", "energy_meV_per_magnetic_atom": -74}, {"order": "spins opposed in none of the Cr–Cr pairs at 2.63 Å and 1/3 at 6.47 Å", "energy_meV_per_magnetic_atom": -35}, {"order": "parallel spins", "energy_meV_per_magnetic_atom": 0}]}, "structure": {"cell": {"a": 11.781, "c": 28.923}, "sites": [["La", "3a", 0, 0, 0], ["La", "3a", 0, 0, 0.1331], ["La", "3a", 0, 0, 0.2669], ["La", "9b", 0.1115, 0.8885, 0.5206], ["La", "9b", 0.1553, 0.8447, 0.845], ["La", "9b", 0.1795, 0.8205, 0.0887], ["La", "9b", 0.2199, 0.7801, 0.4134], ["La", "18c", 0.0039, 0.3334, 0.9669], ["Cr", "3a", 0, 0, 0.4352], ["Cr", "3a", 0, 0, 0.8271], ["Cr", "9b", 0.0753, 0.9247, 0.3649], ["Cr", "9b", 0.2581, 0.7419, 0.5693], ["Sn", "3a", 0, 0, 0.6346], ["Sn", "9b", 0.1394, 0.8606, 0.2033], ["Sn", "9b", 0.194, 0.806, 0.7309], ["C", "9b", 0.0943, 0.9057, 0.4329], ["C", "9b", 0.0947, 0.9053, 0.9311], ["C", "9b", 0.2383, 0.7617, 0.5035], ["C", "9b", 0.2401, 0.7599, 0.001]], "relaxed_in": "r²SCAN", "starting_structure": "a guess, made by putting other elements into another crystal's structure, and relaxing or resizing it with learned potentials"}, "ground_state": {"method": "r²SCAN", "program": "dft", "energy_above_hull_meV_per_atom": 0}, "notes_on_the_results": {"notes": ["By their coarse meshes of k-points, the list's energies can be several meV off.", "The polarisation is averaged over about 0.1 eV, and is negative since it favours the minority spin.", "The crystal's relaxation began in space group Fm-3m with 48 atoms in the primitive cell, and didn't keep that symmetry.", "Spins are parallel out to 2.67 Å, and opposed in all of the Cr2–Cr3 pairs at 6.45 Å and in all of the Cr3–Cr4 pairs at 6.45 Å. That leaves out the Cr atoms with smaller moments.", "This is the lowest state found from 34 collinear starts. The list's distances and energies, per magnetic atom, are from rougher runs with fewer k-points, on one structure from earlier in the search, far from the final one. With the two compared states relaxed and with the full k-points, this state lies 79 meV per magnetic atom below parallel spins. The list leaves out further states, from +56 up. The atoms that count as magnetic here are 7/8 of the Cr.", "The majority spin has a gap of 0.13 eV, with the Fermi level within 0.05 eV of its upper edge."]}}